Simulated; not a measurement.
{"formula": "Zr6RhGe2", "space_group": "P-62m", "property": "orbital make-up of the electronic states", "method": {"name": "r²SCAN, with Löwdin's projections of the states", "program": "our DFT code", "known_error": "In our tests on 61 crystals, our DFT code and VASP agreed within 0.05 eV on a centre and 1 point on a share nine times in ten, but another choice of orbitals often changes a share by 10 to 60% of itself, and typically moves a centre by 0.1 eV, or by 0.3 for an early metal's d and 0.7 for a metal's p."}, "notes": ["Our DFT code projects the states on free atoms' orbitals, made orthogonal by Löwdin's method, and our own script averages over energy, so counts and shares are approximate.", "A shell's centre is the mean energy of the middle 80% of its filled states, over all its element's atoms, and its marks are the means around their 10% and 90% points. Its count includes its share of the bonds, so a formally empty shell has one too.", "Energies are from the Fermi level, and states are counted down to −12 eV, or −17 for Zr 4d, Ge 4s and Ge 4p. A shell may have gaps between its marks, so its centre is a mean and needn't be a level. Weight in a distant band can pull a mark far out, and the centre too.", "Densities of states are of both spins, and are converged to about 5%, except beside narrow peaks and in dips. Those at the Fermi level are averaged over about 0.1 eV, so beside a steep edge they take in its tail.", "The rest of the states lies in shells that aren't named, such as most elements' outer s, or in no orbital, as between the atoms. Most metals' empty p shells aren't projected on, so their neighbours' counts and shares take in part of that weight."], "values": {"filled_shells": {"Zr 4d": {"electrons_per_atom": 3.0, "centre_eV": -1.63, "lower_mark_eV": -4.2, "upper_mark_eV": -0.2}, "Rh 4d": {"electrons_per_atom": 8.2, "centre_eV": -3.32, "lower_mark_eV": -4.0, "upper_mark_eV": -2.0}, "Ge 4s": {"electrons_per_atom": 1.4, "centre_eV": -8.7, "lower_mark_eV": -9.4, "upper_mark_eV": -6.4}, "Ge 4p": {"electrons_per_atom": 3.1, "centre_eV": -2.62, "lower_mark_eV": -4.2, "upper_mark_eV": -0.9}}, "states_at_the_fermi_level_per_eV_per_atom": 1.17, "mean_states_per_eV_per_atom_in_ranges_from_the_fermi_level": {"−1.5 to 0 eV": 0.99, "−0.3 to 0 eV": 1.17, "0 to 0.3 eV": 0.82, "0 to 1.5 eV": 0.62}, "shares_at_the_fermi_level_percent": {"Zr 4d": 74, "Ge 4p": 6, "Rh 4d": 5, "the rest": 14}, "states_at_the_fermi_level_per_eV_per_atom_of_its_element": {"Zr 4d": 1.31, "Rh 4d": 0.52, "Ge 4s": 0.014, "Ge 4p": 0.33}}, "structure": {"cell": {"a": 7.637, "c": 3.587}, "sites": [["Zr", "3f", 0.4124, 0, 0], ["Zr", "3g", 0.7425, 0, 0.5], ["Rh", "1a", 0, 0, 0], ["Ge", "2d", "1/3", "2/3", 0.5]], "relaxed_in": "r²SCAN", "starting_structure": "a guess, made by putting other elements into a known structure and scaling its cell"}, "ground_state": {"method": "r²SCAN", "program": "our DFT code", "energy_above_hull_meV_per_atom": 51, "magnetic_order": "none"}, "notes_on_the_results": {"notes": ["Within 1.5 eV of the Fermi level the density of states, per eV and atom and averaged over about 0.1 eV, is highest (1.39) at −0.65 eV. It stays above half of that from −1.23 to +0.18 eV. Within 1.5 eV of the Fermi level it is lowest (0.27) at −1.35 eV."]}, "run_times": {"this_property": ["Our DFT code, r²SCAN single point with density of states (9 atoms, 360 k-points, 1,800-point k-mesh for the density of states): 26 s on 16 vCPUs (AMD EPYC)."]}}